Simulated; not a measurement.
{"title": "Diffusion of In through HfC, as an interstitial", "series": ["Guests in HfC, between the sites", "In in conducting carbides, between the sites"], "method": "Plane-wave PAW DFT in our DFT code, in a neutral periodic cell of the ideal crystal, of fixed size, at 0 K, with no zero-point energy or spin–orbit coupling. The learned potential PET-OMat-S 1.0 proposed starting structures, and gives none of the values. r²SCAN relaxed them with quicker settings: a 2×2×2 k-mesh, a smearing of 0.2 eV, coarser grids, larger cores for a host's late metals, and plane waves that fade out around 390 eV. r²SCAN's energies are single points at those structures, on a 5×5×5 mesh (interpolated from a coarser one) with that cutoff at 390 eV and a search for lower electronic and magnetic states, and are extrapolated from a smearing of 0.1 eV to none. PBEsol, RPBE and optB86b-vdW gave single points on the coarse mesh, with spin only where r²SCAN has moments and with those structures stretched to each one's own lattice, and take r²SCAN's correction for the mesh.", "search": "The potential found 10 forms and tried 57 paths between them. r²SCAN then made 12 relaxations, screened the saddles that could matter by single points, and made 2 climbing-image elastic bands, from bent starts. No saddle's vibrations were calculated. The search lets the guest push out a host atom that stays near, but adds no other defect to the ideal crystal. This is diffusion through the perfect lattice, while in a real film grain boundaries are often much faster.", "definitions": "The migration barrier is the highest saddle of the lowest path found on which the guest can travel without end, over the defect's lowest form. The highest saddle over the guest's own element is the solution energy plus the barrier. The guest comes from body-centred tetragonal In. The host's formation energy takes its carbon from diamond. A relaxation volume is by how much the defect would swell a free crystal, and directions are on the conventional cell's three axes.", "known_errors": "Interstitials' barriers in compounds haven't been checked against measurements. In tests, a final mesh 1.6 times as dense moved 9 barriers by 0.01 eV on average (0.4% of their size, and 0.03 eV at most), and 21 vacancies' formation energies by 0.03 eV on average (1.4% of their size, and 0.13 eV at most). Cells of twice the size moved 14 barriers by 0.09 eV on average (3.0% of their size, and 0.39 eV at most), and 12 vacancies' formation energies by 0.07 eV on average (2.3% of their size, and 0.29 eV at most). VASP in our DFT code's place moved 7 barriers by 0.01 eV on average (0.3% of their size, and 0.02 eV at most), and 4 vacancies' formation energies by 0.01 eV on average (0.3% of their size, and 0.02 eV at most). The search can miss a lower path or form. Of 53 routes that a test searched again, twice as hard and with other potentials, 4 ended with a saddle or a resting form over 0.1 eV lower, and 2 with one that much higher, by up to 23% of the barrier. ", "host": {"name": "HfC", "structure": "rock salt", "space_group": "Fm-3m (225)", "r²SCAN lattice constants, Å": [4.641, 4.641, 4.641], "r²SCAN bulk modulus, GPa": 245, "supercell": "128 sites, at least 13.13 Å from their images", "formation energy, eV per atom": {"r²SCAN": -1.14, "PBEsol": -1.0, "RPBE": -0.97, "optB86b-vdW": -1.05}, "r²SCAN mean Bader charges, e": {"Hf": 2.07, "C": -2.07}, "r²SCAN chemical potentials, in eV from the pure elements'": {"Hf-rich (where C vacancies cost nothing)": {"Hf": -0.84, "C": -1.44}, "C-rich": {"Hf": -2.28, "C": 0.0}}}, "values": {"migration barrier, eV": {"r²SCAN": 2.91, "PBEsol": 3.57, "RPBE": 3.09, "optB86b-vdW": 3.25}, "solution energy, eV": {"r²SCAN": 10.06, "PBEsol": 9.44, "RPBE": 9.7, "optB86b-vdW": 9.72}, "highest saddle over the guest's own element, eV": {"r²SCAN": 12.97, "PBEsol": 13.01, "RPBE": 12.79, "optB86b-vdW": 12.97}, "directions": "That barrier is for travel in all three dimensions.", "with the guest never resting on a host atom's site": {"lowest such form over the lowest of all, eV": {"r²SCAN": 1.28, "PBEsol": 2.11, "RPBE": 1.66, "optB86b-vdW": 1.81}, "migration barrier from that form, eV": {"r²SCAN": 1.62, "PBEsol": 1.46, "RPBE": 1.44, "optB86b-vdW": 1.44}}, "agreement": "r²SCAN, PBEsol, RPBE and optB86b-vdW put the migration barrier from 2.91 to 3.57 eV, a spread of 23% of r²SCAN's value."}, "rates": {"about": "Each is log₁₀ of a rate in s⁻¹, as ν exp(−E/kT) with that functional's energy. ν is 3.7 THz, the frequency in a sine-shaped well of the limiting hop's r²SCAN height, length and mass. That leaves out the entropy and the number of equivalent hops, which can add two or more decades, and an error of 0.1 eV is 0.75 decades at 400 °C.", "one interstitial's passages over the highest saddle": {"100 °C": {"r²SCAN": -26.7, "PBEsol": -35.7, "RPBE": -29.2, "optB86b-vdW": -31.3}, "400 °C": {"r²SCAN": -9.2, "PBEsol": -14.2, "RPBE": -10.6, "optB86b-vdW": -11.8}, "800 °C": {"r²SCAN": -1.1, "PBEsol": -4.2, "RPBE": -2.0, "optB86b-vdW": -2.7}}}, "the lowest form, in r²SCAN": {"form": "The guest is on a site of C, 0.07 Å from its centre. An atom of C (2.2 Å from the guest) lies off the sites, 1.55 Å from an atom of C.", "guest's nearest atoms' distances, Å": {"C": [2.22], "Hf": [2.57, 2.57, 2.61, 2.61, 2.62, 2.66]}, "guest's Bader charge, e": -0.32, "guest's Bader volume, Å³": 17.8, "guest's moment, μB": 0.0, "relaxation volume, Å³": 25.1, "atoms around the guest (x y z from it, Å)": "C -1.10 -1.57 -1.10; Hf -0.02 0.05 2.57; Hf 2.57 0.05 -0.02; Hf -0.05 2.61 -0.05; Hf -2.61 0.09 -0.11; Hf -0.11 0.08 -2.61; Hf 0.17 -2.65 0.17; C -2.17 -2.25 -0.21; C -0.21 -2.24 -2.18; C 2.30 0.04 2.30; C -2.36 0.04 2.26; C 2.26 0.04 -2.36; C -0.02 -2.30 2.35; C 2.35 -2.30 -0.02; C -0.04 2.37 2.29; C 2.29 2.37 -0.04; C -2.37 2.37 -0.05; C -0.05 2.37 -2.37"}, "the highest saddle, in r²SCAN": {"on a hop in which": "the guest moves 2.32 Å", "guest's nearest atoms' distances, Å": {"C": [1.99, 1.99], "Hf": [2.34, 2.34]}, "guest's Bader charge, e": 0.62, "guest's Bader volume, Å³": 12.8, "guest's moment, μB": 0.0, "relaxation volume, Å³": 29.9, "atoms around the guest (x y z from it, Å)": "C 1.41 0.00 1.40; C -1.41 0.00 -1.41; Hf -1.66 0.00 1.65; Hf 1.65 0.00 -1.66; C -1.20 -2.24 1.20; C -1.20 2.24 1.20; C 1.20 -2.24 -1.20; C 1.20 2.24 -1.20; Hf 1.21 -2.31 1.20; Hf -1.20 2.31 -1.21; Hf 1.21 2.31 1.21; Hf -1.21 -2.31 -1.21"}, "path": {"about": "Energies here are r²SCAN's with the quicker settings, over form A, which is the lowest with the final ones. These hops can be repeated without end, and each round advances the guest by 2.32 Å along [1 0 0] on average.", "forms": {"A": {"energy, eV": 0.0, "form": "The guest is on a site of C, 0.07 Å from its centre. An atom of C (2.2 Å from the guest) lies off the sites, 1.55 Å from an atom of C."}, "B": {"energy, eV": 1.23, "form": "The guest lies off the sites, 1.99 Å from the nearest."}}, "hops": [{"from": "B", "to": "B", "in which": "the guest moves 2.32 Å", "top, eV": 2.93}]}, "run_times": ["r²SCAN relaxation of the perfect supercell, in our DFT code (128 atoms): 133 s on 16 vCPUs (AMD EPYC).", "r²SCAN single points at the full cutoff, on the fine mesh with a search for lower electronic states, and on the coarse mesh, in our DFT code (128 atoms): 695 s on 32 vCPUs (AMD EPYC).", "single points in PBEsol, RPBE, optB86b-vdW, in our DFT code (128 atoms): 339 s on 8 vCPUs (AMD EPYC).", "relaxations of a reference crystal or molecule in each functional, in our DFT code, 8 runs (2 to 8 atoms): 4 to 25 s each on 8 vCPUs (AMD EPYC).", "a search for forms and paths with the learned potential PET-OMat-S 1.0, which only proposes structures (129 atoms): 926 s on 8 vCPUs (AMD EPYC).", "a stretch of the search for the lowest path, which is many r²SCAN relaxations and elastic bands, in our DFT code (129 atoms): 90 s on one H100.", "r²SCAN single points at the full cutoff, on the fine mesh with a search for lower electronic states, and on the coarse mesh, in our DFT code, 4 runs (129 atoms): 37 to 49 s each on one H100.", "single points in PBEsol, RPBE, optB86b-vdW, in our DFT code (129 atoms): 25 s on one H100."]}